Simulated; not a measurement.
{"series": "Paramagnetic pairs with Al on a site of Si in 4H-SiC, at the charge 0", "what_changes": "its partner (a small v is a vacancy)", "about": "These values are gathered from the members' own records, and the series may have further members that aren't given here. A pair of members is compared in the methods that have both. The methods disagree on it if two put it in opposite orders, each by more than any stated margin, and it's otherwise too close to tell if one is within that margin. Signs are counted likewise. A percentage is null where the mean size is within the margin. Agreement between methods doesn't show that they're right.", "quantities": [{"quantity": "the principal hyperfine coupling of ¹³C, for the shell and along the axis where it's largest in HSE06, in MHz", "methods_and_checks": ["These are calculated by DFT in VASP, in HSE06, a dielectric-dependent PBE0, r²SCAN and PBEsol, all at HSE06's static structure, with no spin–orbit coupling. Even in the hybrids, a small isotropic part can be off by tens of per cent or more for that reason, as each record's tests on radicals show. Each cell has one k-point. For the same spin density a coupling goes as 1/S. Against measured couplings, HSE06's median error in size was 7% for nuclei other than transition-metal guests' own, which passed our check, and 39% for those, which missed it: d³ and d⁵ ions were too small, and the d⁷ and d⁸ ions of Co, Ni and Cu too large."], "members": [{"member": "Al_Si, S = 1", "note": "on the quasi-cubic site of Si and the quasi-cubic site of Si; another state is close; its spin is spread widely. In PBEsol this coupling differs between the one k-point and a mesh by 17% of the larger.", "HSE06": 41.0, "DD-PBE0": 32.8, "PBEsol": 21.3}, {"member": "Be_Si, S = 1/2", "note": "on the hexagonal site of Si and the quasi-cubic site of Si; another state is close; has opposed spins. In PBEsol this coupling differs between the one k-point and a mesh by 12% of the larger.", "HSE06": 123.0, "DD-PBE0": 102.0, "r²SCAN": 124.0, "PBEsol": 62.5}, {"member": "C_Si, S = 1/2", "note": "on the quasi-cubic site of Si and the quasi-cubic site of Si", "HSE06": 125.0, "DD-PBE0": 103.0, "r²SCAN": 118.0, "PBEsol": 66.0}, {"member": "C_i, S = 1/2", "note": "on the quasi-cubic site of Si", "HSE06": 147.0, "DD-PBE0": 141.0, "r²SCAN": 157.0, "PBEsol": 128.0}, {"member": "Ge_Si, S = 1/2", "note": "on the hexagonal site of Si and the hexagonal site of Si; its spin is spread widely. In PBEsol this coupling differs between the one k-point and a mesh by 19% of the larger.", "HSE06": 51.5, "DD-PBE0": 41.1, "r²SCAN": 43.1, "PBEsol": 27.2}, {"member": "Mg_Si, S = 3/2", "note": "on the hexagonal site of Si and the quasi-cubic site of Si", "HSE06": 44.6, "DD-PBE0": 40.6, "r²SCAN": 57.0, "PBEsol": 32.2}, {"member": "O_C, S = 1/2", "note": "on the hexagonal site of C and the quasi-cubic site of Si", "HSE06": 22.8, "DD-PBE0": 22.9, "r²SCAN": 24.2, "PBEsol": 23.0}, {"member": "O_i, S = 1/2", "note": "on the quasi-cubic site of Si", "HSE06": 212.0, "DD-PBE0": 200.0, "r²SCAN": 267.0, "PBEsol": 171.0}, {"member": "Si_C, S = 1/2", "note": "on the quasi-cubic site of C and the quasi-cubic site of Si", "HSE06": 34.8, "DD-PBE0": 33.0, "r²SCAN": 39.2, "PBEsol": 29.1}, {"member": "v_C, S = 1/2", "note": "on the hexagonal site of C and the quasi-cubic site of Si", "HSE06": 28.9, "DD-PBE0": 27.1, "r²SCAN": 34.3, "PBEsol": 21.9}]}, {"quantity": "the principal hyperfine coupling of ²⁹Si, for the shell and along the axis where it's largest in HSE06, in MHz", "methods_and_checks": ["These are calculated by DFT in VASP, in HSE06, a dielectric-dependent PBE0, r²SCAN and PBEsol, all at HSE06's static structure, with no spin–orbit coupling. Even in the hybrids, a small isotropic part can be off by tens of per cent or more for that reason, as each record's tests on radicals show. Each cell has one k-point. For the same spin density a coupling goes as 1/S. Against measured couplings, HSE06's median error in size was 7% for nuclei other than transition-metal guests' own, which passed our check, and 39% for those, which missed it: d³ and d⁵ ions were too small, and the d⁷ and d⁸ ions of Co, Ni and Cu too large."], "members": [{"member": "Al_Si, S = 1", "note": "on the quasi-cubic site of Si and the quasi-cubic site of Si; another state is close; its spin is spread widely", "HSE06": 16.0, "DD-PBE0": 13.1, "r²SCAN": 12.6, "PBEsol": 7.52}, {"member": "Be_Si, S = 1/2", "note": "on the hexagonal site of Si and the quasi-cubic site of Si; another state is close; has opposed spins", "HSE06": 24.3, "DD-PBE0": 18.5, "r²SCAN": 18.9, "PBEsol": 10.4}, {"member": "C_Si, S = 1/2", "note": "on the quasi-cubic site of Si and the quasi-cubic site of Si. In PBEsol this coupling differs between the one k-point and a mesh by 13% of the larger.", "HSE06": 33.4, "DD-PBE0": 27.7, "r²SCAN": 27.5, "PBEsol": 15.4}, {"member": "C_i, S = 1/2", "note": "on the quasi-cubic site of Si", "HSE06": -111.0, "DD-PBE0": -109.0, "r²SCAN": -116.0, "PBEsol": -105.0}, {"member": "Ge_Si, S = 1/2", "note": "on the hexagonal site of Si and the hexagonal site of Si; its spin is spread widely. In PBEsol this coupling differs between the one k-point and a mesh by 37% of the larger.", "HSE06": 23.7, "DD-PBE0": 18.1, "r²SCAN": 15.3, "PBEsol": 9.13}, {"member": "Mg_Si, S = 3/2", "note": "on the hexagonal site of Si and the quasi-cubic site of Si", "HSE06": 10.1, "DD-PBE0": 9.02, "r²SCAN": 9.53, "PBEsol": 6.48}, {"member": "O_C, S = 1/2", "note": "on the hexagonal site of C and the quasi-cubic site of Si", "HSE06": -485.0, "DD-PBE0": -453.0, "r²SCAN": -539.0, "PBEsol": -381.0}, {"member": "O_i, S = 1/2", "note": "on the quasi-cubic site of Si", "HSE06": -53.6, "DD-PBE0": -54.7, "r²SCAN": -57.0, "PBEsol": -57.0}, {"member": "Si_C, S = 1/2", "note": "on the quasi-cubic site of C and the quasi-cubic site of Si", "HSE06": -260.0, "DD-PBE0": -245.0, "r²SCAN": -265.0, "PBEsol": -226.0}, {"member": "v_C, S = 1/2", "note": "on the hexagonal site of C and the quasi-cubic site of Si", "HSE06": -444.0, "DD-PBE0": -420.0, "r²SCAN": -481.0, "PBEsol": -366.0}], "agreement": {"margin": 1.0, "all methods": {"on_each_member's_sign": {"agree": 10, "disagree": 0}, "on_each_pair's_order": {"agree": 44, "disagree": 0, "too_close_to_tell": 1}}, "DD-PBE0 against HSE06": {"on_each_member's_sign": {"agree": 10, "disagree": 0}, "on_each_pair's_order": {"agree": 44, "disagree": 0, "too_close_to_tell": 1}, "mean_difference": 5.08, "mean_absolute_difference_as_percent_of_the_mean_size": 6.5, "mean_absolute_difference_in_changes_between_members_as_percent_of_their_mean_size": 6.8}, "r²SCAN against HSE06": {"on_each_member's_sign": {"agree": 10, "disagree": 0}, "on_each_pair's_order": {"agree": 44, "disagree": 0, "too_close_to_tell": 1}, "mean_difference": -12.8, "mean_absolute_difference_as_percent_of_the_mean_size": 8.8, "mean_absolute_difference_in_changes_between_members_as_percent_of_their_mean_size": 7.6}, "PBEsol against HSE06": {"on_each_member's_sign": {"agree": 10, "disagree": 0}, "on_each_pair's_order": {"agree": 44, "disagree": 0, "too_close_to_tell": 1}, "mean_difference": 16.0, "mean_absolute_difference_as_percent_of_the_mean_size": 19.4, "mean_absolute_difference_in_changes_between_members_as_percent_of_their_mean_size": 20.7}}}]}